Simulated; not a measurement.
{"material": "R3m InSe(0001) on F-43m AlAs(111)A", "family": "junctions of semiconductors and insulators", "design": {"substrate": "AlAs", "film": "InSe R3m", "fit": 1}, "method": "One abrupt interface between two stoichiometric slabs in vacuum, at 0 K, with the film strained to the substrate. Indices are on the axes of each space group's standard setting. Each crystal was relaxed beforehand in r²SCAN+rVV10 in VASP. The learned potential PET-MAD ranked its faces and endings, and with D3 chose the arrangement, and but for magnetic metals and some other magnets set the film's thinning and inner displacements and each slab's far face, which DFT holds as they are. r²SCAN+rVV10 in our DFT code (PAW, 480 eV, dipole correction) relaxed up to 6 Å on each side of the interface, and the same atoms of each slab alone, for up to three pairs of endings. The values are those of the pair with the highest work of separation less the cost of its two cuts, which is the potential's less what the bare slabs gain in DFT. Band edges are those of the unstrained bulk crystals in HSE06, plus any spin–orbit shift from r²SCAN in VASP, lined up by the atoms' potentials in each slab's middle, and followed to the interface along any field there.", "check_against_measurements": {"summary": "The valence offsets were compared with published measurements on 103 pairs, whatever face was measured, and the conduction offsets on 40, many of them derived from measured gaps. They were 0.91 and 0.93 eV off (root mean square). Half of the valence offsets were within 0.38 eV, but 19 missed by over 1 eV, and the worst by 3.9 eV. Sorted afterwards, those with a face that is said to be made neutral by a partly filled plane, or with a warning of a field, did no better than predicting no change, and those with a gap of over 6 eV were about 1.2 eV off. The work and the dipole are unchecked. About a fifth of the library was added after this comparison: most of its magnets, ordered alloys and semimetals, every crystal of over 24 atoms, and those with Pr, Nd or a noble gas.", "properties": {"valence offset": {"bar": "missed, with a mean error in a change of 0.92 eV, against a bar of 0.35 and 1.76 for predicting no change", "least_change_taken_as_resolved": "0.95 eV"}, "conduction offset": {"bar": "missed, with a mean error in a change of 0.70 eV, against a bar of 0.35 and 1.42 for predicting no change", "least_change_taken_as_resolved": "0.95 eV"}}}, "known_limit": "Our DFT code often warns that a k-mesh, which is shifted off Γ, lacks the crystal's symmetry. For 107 bulk crystals with that warning, the HSE06 gaps were within 0.1 eV of VASP's. Its effect on the slabs is untested.", "warnings": ["Nothing tests how far the two crystals would react in time, or whether this interface could be grown. Other faces, endings or oxygen contents can give very different values."], "caution": "Some of these results are doubtful; see the notes after them.", "substrate": {"formula": "AlAs", "space_group": "F-43m", "lattice_lengths_A": [5.667, 5.667, 5.667], "face": "(111)A", "cells_in_the_ending": 4, "outer_planes_before_relaxing": "Al₃, As₄ at 0.8 Å", "on_the_relaxed_bare_face": "each element's outermost atom lies at a depth of 0.0 Å for Al and 0.0 Å for As", "hse06_gap_eV": 1.98, "r2scan_rvv10_gap_without_spin_orbit_coupling_eV": 1.76, "spin_orbit_coupling_included": true, "bare_ionisation_energy_eV": 5.02, "bare_electron_affinity_eV": 3.04}, "film": {"formula": "InSe", "space_group": "R3m", "lattice_lengths_A": [4.022, 4.022, 25.297], "face": "(0001)", "cells_in_the_ending": 1, "outer_planes_before_relaxing": "Se, In at 1.3 Å", "on_the_relaxed_bare_face": "each element's outermost atom lies at a depth of 0.0 Å for Se and 1.3 Å for In", "note": "The lattice lengths are the unstrained crystal's, and the bare levels the strained film's.", "hse06_gap_eV": 1.12, "r2scan_rvv10_gap_without_spin_orbit_coupling_eV": 0.8, "spin_orbit_coupling_included": true, "bare_ionisation_energy_eV": 5.67, "bare_electron_affinity_eV": 4.54}, "fit": "4 cells of InSe(0001) on 4 of AlAs(111)A, with [11-20] along [10-1], in 55.6 Å² and 104 atoms; the film is strained by −0.4% and −0.4% in the plane and +0.4% along its normal", "values": {"valence_offset_eV": -1.11, "conduction_offset_eV": -1.96, "work_of_separation_J_per_m2": 0.41, "shortest_distance_across_A": 2.84, "interface_dipole_eV": -0.46, "alignment": "staggered (type II), with the lower conduction edge in InSe and the higher valence edge in AlAs"}, "standard_errors": {"valence_offset_eV": 0.2, "conduction_offset_eV": 0.2, "interface_dipole_eV": 0.2}, "definitions": {"valence_offset_eV": "The film's valence edge less the substrate's.", "conduction_offset_eV": "The film's conduction edge less the substrate's.", "work_of_separation_J_per_m2": "The energy to part the interface into two relaxed slabs, with the film still strained.", "shortest_distance_across_A": "The shortest distance between an atom of the substrate and one of the film.", "interface_dipole_eV": "How far joining raises the film's levels against the substrate's, from where a common vacuum level puts them.", "standard_errors": "Rough allowances for tied endings, a field in a slab, charge in r²SCAN's bands or a semimetal's gap on the k-mesh. They aren't statistical, and leave out the method's own error."}, "search": ["the learned potential PET-MAD, with D3's dispersion, relaxed 32 placings of 2 pairs of endings, and has a work of separation of 0.54 J/m² for this one", "AlAs(111)A is made neutral by a partly filled outer plane, and ends, before relaxing and in 4 cells of its face, in Al₃, As₄ at 0.8 Å", "InSe ends, before relaxing and in one cell of its face, in Se, In at 1.3 Å"], "other_endings": ["in the same DFT with AlAs ending in As, Al₄ at 2.5 Å, which ranks 0.39 J/m² behind: valence offset +0.45 eV, conduction offset −0.41 eV, dipole +0.07 eV and work of separation 0.19 J/m², with a bare ionisation energy of 6.04 eV for AlAs and Se–As nearest across (its joined cell's furthest atom, of As, moved 2.40 Å; less sure, for states deep in a bare slab's gap, a rearranged joined cell and a rearranged bare slab)"], "bonding": "shortest distance across 2.84 Å (Se–Al, the film's atom first); contacts within 1.17 times their covalent radii and 0.7 Å of both atoms' shortest: none", "structure": {"cell_A": [[8.015, 0.0, 0.0], [4.007, 6.941, 0.0], [0.0, 0.0, 60.48]], "symbols": "Al As As As As Al Al Al Al As As As As Al Al Al Al As As As As Al Al Al Al As As As As Al Al Al Al As As As As Al Al Al Al As As As As Al Al Al Al As As As As Al Al Al Se In In Se Se In In Se Se In In Se Se In In Se Se In In Se Se In In Se Se In In Se Se In In Se Se In In Se Se In In Se Se In In Se Se In In Se", "substrate_atoms": 56, "positions_from_the_learned_potential_A": [[8.01, 4.64, 7.26], [4.01, 2.32, 8.03], [6.1, 5.73, 8.26], [8.01, 2.43, 8.26], [9.92, 5.73, 8.26], [8.01, 0.01, 8.77], [2.15, 3.39, 9.15], [4.01, 0.18, 9.15], [5.86, 3.38, 9.15], [6.01, 3.47, 11.57], [4.01, 0.01, 11.58], [2.01, 3.47, 11.57], [0.0, 0.0, 11.34], [2.0, 1.16, 12.32], [4.01, 4.63, 12.32], [6.01, 1.16, 12.32], [8.01, 4.63, 12.32], [8.01, 4.63, 14.78], [6.01, 1.16, 14.78], [4.01, 4.63, 14.78], [2.0, 1.16, 14.78], [4.01, 2.31, 15.59], [6.01, 5.78, 15.59], [8.01, 2.31, 15.59], [10.02, 5.78, 15.59], [10.02, 5.78, 18.05], [8.01, 2.31, 18.05], [6.01, 5.78, 18.05], [4.01, 2.31, 18.05], [6.01, 3.47, 18.87], [4.01, 0.0, 18.87], [2.0, 3.47, 18.87], [8.01, 0.0, 18.87], [0.0, 0.0, 21.32], [2.0, 3.47, 21.32], [4.01, 0.0, 21.32], [6.01, 3.47, 21.32], [8.01, 4.63, 22.14], [6.01, 1.16, 22.14], [4.01, 4.63, 22.14], [2.0, 1.16, 22.14], [1.99, 1.15, 24.58], [4.01, 4.64, 24.57], [6.02, 1.15, 24.58], [8.01, 4.62, 24.57], [10.01, 5.78, 25.45], [8.02, 2.32, 25.45], [6.01, 5.78, 25.45], [4.01, 2.31, 25.35], [4.01, 2.31, 27.81], [5.82, 5.9, 27.88], [8.02, 2.08, 27.88], [10.22, 5.89, 27.89], [9.91, 3.53, 28.23], [8.02, 6.8, 28.23], [6.13, 3.53, 28.23], [8.02, 2.33, 53.22], [8.02, 4.65, 51.93], [8.02, 4.64, 49.14], [4.01, 2.33, 47.86], [8.02, 4.64, 44.74], [6.01, 3.48, 43.46], [6.01, 3.48, 40.67], [8.02, 4.64, 39.4], [6.01, 3.48, 36.27], [6.01, 5.8, 35.01], [10.09, 5.82, 32.22], [6.04, 3.48, 30.94], [4.01, 2.33, 53.22], [4.01, 4.65, 51.93], [4.01, 4.64, 49.14], [8.02, 2.33, 47.86], [4.01, 4.64, 44.74], [10.02, 3.48, 43.46], [10.02, 3.48, 40.67], [4.01, 4.64, 39.4], [10.02, 3.48, 36.27], [10.02, 5.8, 35.01], [5.95, 5.83, 32.22], [10.01, 3.48, 30.94], [10.02, 5.8, 53.22], [6.02, 1.18, 51.93], [6.01, 1.17, 49.14], [6.01, 5.8, 47.86], [6.01, 1.17, 44.74], [4.01, 0.01, 43.46], [4.01, 0.01, 40.67], [6.01, 1.17, 39.4], [4.01, 0.01, 36.27], [4.01, 2.33, 35.01], [8.02, 2.24, 32.22], [8.02, 6.92, 30.94], [6.02, 5.8, 53.22], [2.01, 1.18, 51.93], [2.0, 1.17, 49.14], [10.02, 5.8, 47.86], [2.0, 1.17, 44.74], [8.02, 0.01, 43.46], [8.02, 0.01, 40.67], [2.0, 1.17, 39.4], [8.02, 0.01, 36.27], [8.02, 2.33, 35.01], [4.01, 2.31, 32.2], [0.01, 0.0, 30.83]], "relaxed_positions_A": [[8.01, 4.64, 7.26], [4.01, 2.32, 8.03], [6.1, 5.73, 8.26], [8.01, 2.43, 8.26], [9.92, 5.73, 8.26], [8.01, 0.01, 8.77], [2.15, 3.39, 9.15], [4.01, 0.18, 9.15], [5.86, 3.38, 9.15], [6.01, 3.47, 11.57], [4.01, 0.01, 11.58], [2.01, 3.47, 11.57], [0.0, 0.0, 11.34], [2.0, 1.16, 12.32], [4.01, 4.63, 12.32], [6.01, 1.16, 12.32], [8.01, 4.63, 12.32], [8.01, 4.63, 14.78], [6.01, 1.16, 14.78], [4.01, 4.63, 14.78], [2.0, 1.16, 14.78], [4.01, 2.31, 15.59], [6.01, 5.78, 15.59], [8.01, 2.31, 15.59], [10.02, 5.78, 15.59], [10.02, 5.78, 18.05], [8.01, 2.31, 18.05], [6.01, 5.78, 18.05], [4.01, 2.31, 18.05], [6.01, 3.47, 18.87], [4.01, 0.0, 18.87], [2.0, 3.47, 18.87], [8.01, 0.0, 18.87], [0.0, 0.0, 21.32], [2.0, 3.47, 21.32], [4.01, 0.0, 21.32], [6.01, 3.47, 21.32], [8.01, 4.63, 22.14], [6.01, 1.16, 22.14], [4.01, 4.63, 22.14], [2.0, 1.16, 22.14], [1.99, 1.15, 24.59], [4.01, 4.64, 24.59], [6.02, 1.15, 24.59], [8.02, 4.63, 24.6], [10.03, 5.79, 25.46], [8.02, 2.31, 25.46], [6.01, 5.78, 25.46], [4.01, 2.31, 25.35], [4.0, 2.31, 27.85], [5.8, 5.9, 27.92], [8.01, 2.07, 27.92], [10.27, 5.92, 27.93], [9.89, 3.56, 28.13], [8.03, 6.78, 28.13], [6.14, 3.54, 28.13], [8.03, 2.33, 53.21], [8.03, 4.64, 51.93], [8.02, 4.63, 49.14], [4.02, 2.32, 47.86], [8.02, 4.63, 44.74], [6.02, 3.48, 43.46], [6.02, 3.48, 40.67], [8.02, 4.63, 39.4], [6.02, 3.48, 36.27], [6.02, 5.79, 35.0], [10.1, 5.83, 32.21], [6.04, 3.49, 30.97], [4.02, 2.33, 53.21], [4.02, 4.64, 51.93], [4.02, 4.63, 49.14], [8.02, 2.32, 47.86], [4.02, 4.63, 44.74], [10.03, 3.48, 43.46], [10.03, 3.48, 40.67], [4.02, 4.63, 39.4], [10.03, 3.48, 36.27], [10.03, 5.79, 35.0], [5.96, 5.83, 32.21], [10.02, 3.49, 30.97], [10.03, 5.8, 53.21], [6.03, 1.17, 51.93], [6.02, 1.16, 49.14], [6.02, 5.79, 47.86], [6.02, 1.16, 44.74], [4.02, 0.01, 43.46], [4.02, 0.01, 40.67], [6.02, 1.16, 39.4], [4.02, 0.01, 36.27], [4.02, 2.32, 35.0], [8.03, 2.24, 32.21], [8.03, 6.93, 30.97], [6.03, 5.8, 53.21], [2.02, 1.17, 51.93], [2.01, 1.16, 49.14], [10.03, 5.79, 47.86], [2.01, 1.16, 44.74], [8.02, 0.01, 43.46], [8.02, 0.01, 40.67], [2.01, 1.16, 39.4], [8.02, 0.01, 36.27], [8.03, 2.32, 35.0], [4.02, 2.32, 32.21], [0.01, 0.01, 30.83]], "largest_force_eV_per_A": 0.012}, "notes_on_the_results": {"warnings": ["AlAs's bare levels, and so the dipole, are those of its partly filled plane, and may be far from a real surface's. So may the line-up, where the crystals hardly bond.", "In r²SCAN's narrower gaps the two crystals' bands overlap, so charge that passes between them may make the offsets too small."]}, "run_times": ["structure search with the learned potential PET-MAD and D3 (104 atoms): 150 s on 16 vCPUs (Intel Xeon).", "r²SCAN+rVV10 potentials and edges of a bulk crystal in our DFT code, 2 runs (2 to 4 atoms): 4 to 8 s each on 16 vCPUs (AMD EPYC, Intel Xeon).", "HSE06 band edges of a bulk crystal in our DFT code, 2 runs (2 to 4 atoms): 6 to 13 s each on 16 vCPUs (AMD EPYC).", "r²SCAN+rVV10 relaxation of a slab in our DFT code, 5 runs (48 to 104 atoms): 18 to 156 s each on 16 vCPUs (AMD EPYC, Intel Xeon).", "r²SCAN+rVV10 single point of a slab in our DFT code, 5 runs (48 to 104 atoms): 33 to 188 s each on 16 vCPUs (AMD EPYC)."]}